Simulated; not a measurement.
{"material": "amorphous Si₅₀La₃₈Al₇Ti₅ oxide", "family": "silicate, aluminate and oxynitride glasses", "design": {"Al": 7, "Mg": 0, "Sr": 0, "La": 38, "Y": 0, "Sc": 0, "Ta": 0, "Ti": 5, "nitrogen": 0}, "nominal_atomic_percent": {"Si": 18.02, "La": 13.69, "Al": 2.52, "Ti": 1.8, "O": 63.96}, "method": "One small cell of this glass, which a learned potential quenched from the melt. r²SCAN in the DFT code relaxed the atoms without spin, in a cell whose volume the potential had set, and HSE06 was run on the result. A gap lies between a cell's highest filled and lowest empty levels at Γ, so tail and defect states count. The formation energy is from the elements' crystals and O₂ and N₂ molecules, with no correction. The quench is many orders of magnitude faster than any real melt's, and the glass has no hydrogen or pores, so a deposited film may be denser or lighter. This composition may crystallise or unmix when it is really melted.", "check_against_measurements": "None of these values has been checked against measurements.", "atoms_in_the_cell": {"Al": 2, "La": 10, "O": 50, "Si": 14, "Ti": 2}, "shows_crystalline_order": false, "formation_energy_ev_per_atom": -3.274, "r2scan_gap_ev": 3.497, "hse06_gap_ev": 4.781, "relaxation": {"converged": true, "steps": 11, "energy_change_ev": -0.129, "largest_force_left_ev_per_angstrom": 0.045}, "structure_from_the_learned_potential": {"cubic_cell_side_angstrom": 10.421, "positions_angstrom": {"Al": [[4.071, 2.054, 6.966], [1.613, 5.093, 3.02]], "La": [[5.05, 8.889, 6.134], [2.736, 9.256, 9.45], [9.167, 0.717, 5.789], [4.193, 0.179, 2.274], [9.452, 6.786, 6.875], [5.239, 5.775, 9.746], [1.529, 5.388, 9.673], [7.232, 1.751, 0.696], [6.786, 6.358, 3.054], [0.648, 1.918, 1.671]], "O": [[5.901, 10.162, 0.292], [4.624, 2.546, 1.241], [1.354, 5.679, 7.328], [3.583, 0.9, 5.688], [1.117, 10.239, 5.368], [6.924, 4.713, 7.16], [7.409, 5.974, 0.759], [1.475, 6.665, 2.333], [8.056, 4.675, 3.67], [5.097, 5.153, 1.896], [3.635, 4.184, 9.494], [3.438, 3.635, 6.39], [0.464, 7.689, 5.483], [5.104, 5.401, 5.165], [2.959, 8.747, 1.509], [5.801, 8.77, 3.578], [10.056, 4.581, 5.423], [3.4, 1.485, 8.47], [5.773, 2.318, 7.01], [9.229, 0.382, 1.448], [4.369, 3.39, 3.782], [8.469, 9.328, 3.451], [9.302, 9.15, 7.338], [6.476, 3.373, 9.4], [0.394, 9.337, 9.593], [6.995, 10.3, 5.337], [3.189, 7.0, 9.682], [2.401, 5.014, 4.609], [2.238, 1.225, 3.413], [1.243, 2.297, 5.723], [5.243, 6.731, 7.44], [5.632, 9.553, 8.198], [7.137, 7.911, 9.607], [8.298, 2.529, 7.631], [0.15, 4.144, 2.886], [2.643, 4.145, 1.969], [2.556, 8.489, 4.063], [8.85, 8.067, 1.223], [9.262, 2.6, 10.173], [7.183, 6.878, 5.647], [0.244, 3.59, 7.997], [10.163, 1.007, 8.188], [1.498, 3.022, 10.28], [2.756, 8.683, 6.721], [2.678, 0.823, 0.578], [6.529, 0.761, 2.816], [0.52, 9.125, 2.499], [8.095, 10.291, 9.336], [9.267, 2.284, 4.114], [9.464, 6.526, 9.417]], "Si": [[2.098, 1.119, 5.016], [8.333, 7.068, 0.016], [1.706, 8.674, 5.494], [1.881, 8.199, 2.564], [4.226, 3.831, 2.184], [9.404, 3.901, 4.043], [9.4, 9.341, 2.073], [6.636, 9.478, 9.439], [6.948, 9.937, 3.756], [9.645, 2.516, 8.627], [6.8, 3.201, 7.845], [3.845, 4.356, 4.996], [6.118, 5.907, 6.388], [9.628, 9.937, 8.715]], "Ti": [[3.192, 2.434, 10.037], [1.188, 4.149, 6.411]]}}, "structure_relaxed_by_dft": {"cubic_cell_side_angstrom": 10.421, "positions_angstrom": {"Al": [[4.084, 2.04, 6.937], [1.642, 5.093, 3.01]], "La": [[5.022, 8.909, 6.172], [2.722, 9.273, 9.456], [9.166, 0.748, 5.791], [4.197, 0.199, 2.321], [9.447, 6.801, 6.881], [5.247, 5.802, 9.712], [1.567, 5.362, 9.674], [7.257, 1.768, 0.786], [6.804, 6.339, 3.045], [0.702, 1.843, 1.618]], "O": [[5.925, 10.18, 0.325], [4.64, 2.547, 1.268], [1.343, 5.691, 7.293], [3.575, 0.889, 5.667], [1.092, 10.256, 5.366], [6.743, 4.72, 7.33], [7.395, 6.005, 0.726], [1.461, 6.674, 2.354], [8.11, 4.651, 3.588], [5.121, 5.157, 1.884], [3.663, 4.204, 9.518], [3.455, 3.637, 6.398], [0.429, 7.714, 5.44], [5.099, 5.406, 5.175], [2.956, 8.753, 1.527], [5.789, 8.731, 3.648], [10.044, 4.571, 5.412], [3.411, 1.493, 8.451], [5.797, 2.266, 6.958], [9.224, 0.38, 1.479], [4.347, 3.414, 3.775], [8.447, 9.254, 3.441], [9.277, 9.148, 7.359], [6.433, 3.192, 9.432], [0.377, 9.371, 9.605], [7.049, 10.241, 5.374], [3.187, 7.007, 9.691], [2.394, 5.015, 4.618], [2.236, 1.216, 3.406], [1.254, 2.332, 5.686], [5.246, 6.821, 7.393], [5.595, 9.598, 8.229], [7.127, 7.944, 9.579], [8.309, 2.616, 7.609], [0.208, 4.101, 2.878], [2.667, 4.186, 1.921], [2.55, 8.506, 4.08], [8.859, 8.078, 1.182], [9.282, 2.609, 10.174], [7.251, 6.745, 5.653], [0.262, 3.593, 7.996], [10.137, 1.019, 8.165], [1.54, 2.972, 10.218], [2.704, 8.693, 6.743], [2.738, 0.83, 0.578], [6.535, 0.717, 2.88], [0.515, 9.134, 2.496], [8.088, 10.338, 9.344], [9.257, 2.271, 4.076], [9.444, 6.561, 9.382]], "Si": [[2.08, 1.127, 5.009], [8.319, 7.092, 10.403], [1.677, 8.689, 5.498], [1.875, 8.211, 2.579], [4.235, 3.844, 2.174], [9.445, 3.876, 4.005], [9.383, 9.324, 2.078], [6.633, 9.514, 9.449], [6.947, 9.878, 3.797], [9.645, 2.53, 8.622], [6.766, 3.148, 7.871], [3.842, 4.362, 5.0], [6.102, 5.902, 6.405], [9.61, 9.956, 8.716]], "Ti": [[3.241, 2.431, 10.011], [1.165, 4.167, 6.398]]}}, "run_times": ["a learned potential's quench at 7 K/ps in LAMMPS, 4 melts to a run, 4 runs (397 to 402 atoms): 2,724 to 2,747 s each on 4 vCPUs (Intel Xeon).", "a learned potential's quench of 6 small cells in LAMMPS (78 atoms): 266 s on 4 vCPUs (AMD EPYC).", "r²SCAN relaxation, 6 runs (78 to 83 atoms): 50 to 157 s each on 16 vCPUs (Intel Xeon).", "r²SCAN single point, 6 runs (78 to 83 atoms): 9 to 21 s each on 16 vCPUs (Intel Xeon).", "HSE06 single point, 6 runs (78 to 83 atoms): 24 to 52 s each on 16 vCPUs (Intel Xeon)."]}